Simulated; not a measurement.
{"series": "Thermal ALD on Rh(211) with Si2H6", "what_changes": "the metal's precursor", "about": "These values are gathered from the members' own records, and the series may have further members that aren't given here. A pair of members is compared in the methods that have both. The methods disagree on it if two put it in opposite orders, each by more than any stated margin, and it's otherwise too close to tell if one is within that margin. Signs are counted likewise. A percentage is null where the mean size is within the margin. Agreement between methods doesn't show that they're right.", "quantities": [{"quantity": "the lowest temperature at which the film grows, limited or not, in K", "methods_and_checks": ["Our own mean-field simulations of thermal ALD on one face of the film, every 25 °C from 50 to 650 °C, with rate constants from plane-wave DFT: rev-vdW-DF2's structures and vibrations, and each functional's single points. Doses are 10 Pa of the precursor for 2 s and 100 Pa of each co-reactant for 10 s. optB88-vdW is close kin to rev-vdW-DF2, and RPBE has no dispersion, which can give a molecule a false barrier to landing. The model has only the film's own surface and buries free carbon only where a quantity says so, so it can miss the decomposition that ends a real window. It assumes that by-products never return, so that an uphill cycle can run, that a dose of Si or B limits itself, and that just one layer of a compound film can react in a cycle, and mixes freely. It also assumes that H and a co-reactant's own species don't crowd the precursor's, though in DFT's layers they do. Many windows rest on that, so a note gives rev-vdW-DF2's value with shared crowding where it differs. Each cycle has its own list of steps, whose choice can change a carbon-bearing precursor's growth hundreds of times, and decide whether there is any. A full layer can jam, since a step's products need their whole size in it, which can give a false lack of growth. Growth can be very sensitive to those sizes: making one residue 7% smaller cut one cycle's a hundredfold, and giving fragments that differ only in H their own sizes, in place of one, moved some onsets by over 200 K, in several functionals alike. Growth counts as the film's where it's near its composition, the precursor doesn't go on depositing with its residues, and no one foreign solid stays favoured, with over one atom a nm² of its foreign elements on the face, through all the doses (in unlimited growth, the precursor's) of the last cycle, or of most of the last ones where they swing. One usually is after some dose, so a real film may be impure. Growth doesn't count as self-limited where a longer dose of the precursor, or of a co-reactant with Al or Zn, was found to raise the deposit steeply, to several layers. All four functionals put every checked deposition from a halide, a carbonyl or RuO4 too far uphill, by about half of its enthalpy's mean size, so a lack of growth, or etching, may be false even where they agree. This model missed our pass mark against published processes (70% of each outcome right, and temperatures within 50 K, better than guessing their median and 75% in order). So did an earlier version, whose cases guided its changes. It ran at its own doses, on flat faces, and is fitted to no case, but wasn't built blind to any. Growth counted, self-limited or not, at any temperature that the paper tried, unless one foreign solid stayed favoured. The figures are rev-vdW-DF2's. Its new cases are too few for a pass. Of 6 processes that grew the metal, it grew it in 3, but all of those are just old cases with one more dose. In 6 that grew an oxide or a nitride, it grew no metal, but nothing else either. For 7 precursors, its temperatures of decomposition were a mean 219 K from the published ones (42% of the absolute temperature; +162 K with its sign), or 120 K (23%; +40 K) if their carbon can become graphite, against 85 K for guessing their median. Many of the published ones are only upper bounds, and one is disputed. On the old cases, which are no test of the changes, it grew the metal in 19 of the 24 that did (RPBE in 4, and rev-vdW-DF2 in 2 if every adsorbate crowds every other), and wrongly in 3 of the 11 that didn't. It was off by 78 K (16%; +58 K) in 18 lowest reported temperatures of growth, against 47 K for guessing, and by 267 K (50%; +255 K) in 8 of decomposition, or 126 K (24%; +37 K) with graphite, against 86 K. Temperatures outside 50 to 650 °C count as those ends, and without graphite 9 of the 15 precursors didn't decompose below 650 °C. Most of the processes that grew the metal burn the ligands of Ru, Rh or Ir, and none confirms the model's growth from a chloride, or of a silicide or an aluminide. The model also missed our pass mark on published processes for Co, Cu, Ni, Pt, W and four nitrides, with no silicide or aluminide among them. They were listed beforehand, but the model was then changed after runs on closely related cycles, and a few weren't calculated. In rev-vdW-DF2 it grew the metal in 13 of 15 that did (7 if every adsorbate crowds every other, and 4 in RPBE), though two of those were only a Cu precursor's own decomposition. The count stayed at 13 until more of nitrogen's steps were added, which made it 14, but that came after these results had been seen, so the gain is no test. It grew the metal in just 2 of 12 more that had been set aside as poorer tests. It grew a conducting nitride in 2 of 10 that did, and only from 450 °C. Of 28 that gave an oxide, another nitride or nothing, it wrongly grew the conductor in 11 (4 with that crowding), and nothing in 14. With O₂ or O₃ as the only co-reactant, all 12 processes of Co, Cu, Ni and W really gave oxides, but it gave the metal in 7. It was off by a mean 122 K (23% of the absolute temperature; +89 K with its sign) in 11 lowest reported temperatures of growth, most of all on the nitrides, against 79 K for guessing their median. In 11 temperatures of decomposition, many only bounds and none on Cu or Ni, it was off by 264 K (51%; +264 K), or 135 K (26%; +84 K) with graphite, against 66 K. Those figures count as 650 °C the 2 that didn't grow below that, and the 7 that didn't decompose (1 with graphite)."], "members": [{"member": "Rh(C2H4)2(acac)", "note": "None up to 923 K in rev-vdW-DF2, r²SCAN+rVV10, optB88-vdW and RPBE. In the model all sites are alike, and each fragment and top has the best place that was found, so on this face every site can act as the step's edge, and the terraces have no paths of their own. The precursor's carbon has no sink in the model's main runs, so any that stays shuts the face, and limits the growth by assumption. A lack of deposition by the precursor alone, or a window's upper end, is therefore no sign that it's stable. In the other limit, if its carbon can also become graphite with no barrier, which may be too easy, the precursor alone first goes on depositing at 150 °C in rev-vdW-DF2. Only bare C atoms and chains become graphite, so any other fragments can jam the face, and delay that by over 100 K. Near or below the simulated amounts of C* and Si*, DFT's layers rebuild the face or react, so their saturation is unsure, and a real face may go on reacting."}, {"member": "Rh(acac)(CO)2", "note": "None up to 923 K in rev-vdW-DF2, r²SCAN+rVV10, optB88-vdW and RPBE. In the model all sites are alike, and each fragment and top has the best place that was found, so on this face every site can act as the step's edge, and the terraces have no paths of their own. As the precursor lands, a ligand already lets go of much of its hold on the metal, so its binding includes that, and its first barriers aren't those of the whole molecule. Whether a search finds such a form is partly chance, and can make similar precursors' binding differ by over 2 eV. The precursor's carbon has no sink in the model's main runs, so any that stays shuts the face, and limits the growth by assumption. A lack of deposition by the precursor alone, or a window's upper end, is therefore no sign that it's stable. In the other limit, if its carbon can also become graphite with no barrier, which may be too easy, the precursor alone first goes on depositing at 125 °C in rev-vdW-DF2. Only bare C atoms and chains become graphite, so any other fragments can jam the face, and delay that by over 100 K. Near or below the simulated amounts of C* and Si*, DFT's layers rebuild the face or react, so their saturation is unsure, and a real face may go on reacting."}, {"member": "Rh(acac)(cod)", "note": "None up to 923 K in rev-vdW-DF2, r²SCAN+rVV10, optB88-vdW and RPBE. In the model all sites are alike, and each fragment and top has the best place that was found, so on this face every site can act as the step's edge, and the terraces have no paths of their own. As the precursor lands, a ligand already lets go of much of its hold on the metal, so its binding includes that, and its first barriers aren't those of the whole molecule. Whether a search finds such a form is partly chance, and can make similar precursors' binding differ by over 2 eV. The precursor's carbon has no sink in the model's main runs, so any that stays shuts the face, and limits the growth by assumption. A lack of deposition by the precursor alone, or a window's upper end, is therefore no sign that it's stable. In the other limit, if its carbon can also become graphite with no barrier, which may be too easy, the precursor alone first goes on depositing at 275 °C in rev-vdW-DF2. Only bare C atoms and chains become graphite, so any other fragments can jam the face, and delay that by over 100 K. Near or below the simulated amounts of C* and Si*, DFT's layers rebuild the face or react, so their saturation is unsure, and a real face may go on reacting."}, {"member": "Rh(acac)3", "note": "None up to 923 K in rev-vdW-DF2, r²SCAN+rVV10, optB88-vdW and RPBE. In the model all sites are alike, and each fragment and top has the best place that was found, so on this face every site can act as the step's edge, and the terraces have no paths of their own. The precursor's carbon has no sink in the model's main runs, so any that stays shuts the face, and limits the growth by assumption. A lack of deposition by the precursor alone, or a window's upper end, is therefore no sign that it's stable. In the other limit, if its carbon can also become graphite with no barrier, which may be too easy, the precursor alone first goes on depositing at 200 °C in rev-vdW-DF2. Only bare C atoms and chains become graphite, so any other fragments can jam the face, and delay that by over 100 K. Near or below the simulated amounts of C* and Si*, DFT's layers rebuild the face or react, so their saturation is unsure, and a real face may go on reacting."}, {"member": "Rh(hfac)(CO)2", "note": "None up to 923 K in rev-vdW-DF2, r²SCAN+rVV10, optB88-vdW and RPBE. In the model all sites are alike, and each fragment and top has the best place that was found, so on this face every site can act as the step's edge, and the terraces have no paths of their own. As the precursor lands, a ligand already lets go of much of its hold on the metal, so its binding includes that, and its first barriers aren't those of the whole molecule. Whether a search finds such a form is partly chance, and can make similar precursors' binding differ by over 2 eV. The precursor's carbon has no sink in the model's main runs, so any that stays shuts the face, and limits the growth by assumption. A lack of deposition by the precursor alone, or a window's upper end, is therefore no sign that it's stable. In the other limit, if its carbon can also become graphite with no barrier, which may be too easy, the precursor alone still stops up to 650 °C in rev-vdW-DF2. Other residues, or fragments that don't reach bare C, can still shut the face, so that is no sign of stability either. Near or below the simulated amounts of Si*, DFT's layers rebuild the face or react, so their saturation is unsure, and a real face may go on reacting."}, {"member": "[RhCl(CO)2]2", "note": "With shared crowding, none. The cycles already deposit from 323 K in rev-vdW-DF2 (solid RhSi), 373 K in r²SCAN+rVV10 (solid RhSi), 323 K in optB88-vdW (solid RhSi) and 348 K in RPBE (solid RhSi), and only the favouring of that solid keeps this from counting. How much of it would form wasn't calculated. In the model all sites are alike, and each fragment and top has the best place that was found, so on this face every site can act as the step's edge, and the terraces have no paths of their own. The precursor's carbon has no sink in the model's main runs, so any that stays shuts the face, and limits the growth by assumption. A lack of deposition by the precursor alone, or a window's upper end, is therefore no sign that it's stable. In the other limit, if its carbon can also become graphite with no barrier, which may be too easy, the precursor alone first goes on depositing at 175 °C in rev-vdW-DF2. Only bare C atoms and chains become graphite, so any other fragments can jam the face, and delay that by over 100 K. RhCl3 (which is assumed to be as volatile as RhI3) leaves as fast as its vapour pressure in the model allows at 475 to 575 °C in rev-vdW-DF2; 550 to 650 °C in r²SCAN+rVV10; 525 to 650 °C in optB88-vdW. That rate is an upper bound, and the pressure can be several powers of ten off, so any etching, onset or end of growth there is unsure. At 100 to 200 °C in rev-vdW-DF2; 150 to 250 °C in r²SCAN+rVV10; 100 to 200 °C in optB88-vdW; 100 to 150 °C in RPBE growth counts as unlimited only because it's over 30 atoms a nm². It may be saturated, since one layer of Si or B can reduce about 70. At 50 °C in rev-vdW-DF2; 100 °C in r²SCAN+rVV10 the cycles don't settle, but swing, and their mean is given. Such swings need the model's uniform layer, and may not be real. Near or below the simulated amounts of Si*, DFT's layers rebuild the face or react, so their saturation is unsure, and a real face may go on reacting.", "rev-vdW-DF2": 473.0, "r²SCAN+rVV10": 523.0, "optB88-vdW": 448.0, "RPBE": 398.0}, {"member": "[RhCl(PF3)2]2", "note": "None up to 923 K in rev-vdW-DF2, r²SCAN+rVV10 and optB88-vdW. The cycles already deposit from 348 K in rev-vdW-DF2 (solid RhSi), 373 K in r²SCAN+rVV10 (solid Rh3Si4), 323 K in optB88-vdW (solid RhSi) and 348 K in RPBE (solid RhSi), and only the favouring of that solid keeps this from counting. How much of it would form wasn't calculated. In the model all sites are alike, and each fragment and top has the best place that was found, so on this face every site can act as the step's edge, and the terraces have no paths of their own. RhCl3 (which is assumed to be as volatile as RhI3) leaves as fast as its vapour pressure in the model allows at 550 to 625 °C in r²SCAN+rVV10; 525 to 550 °C in optB88-vdW. That rate is an upper bound, and the pressure can be several powers of ten off, so any etching, onset or end of growth there is unsure. At 100 to 325 °C in rev-vdW-DF2; 150 to 400 °C in r²SCAN+rVV10; 75 to 325 °C in optB88-vdW; 125 to 275 °C in RPBE growth counts as unlimited only because it's over 30 atoms a nm². It may be saturated, since one layer of Si or B can reduce about 70. Near or below the simulated amounts of Si*, DFT's layers rebuild the face or react, so their saturation is unsure, and a real face may go on reacting.", "RPBE": 523.0}]}, {"quantity": "the lowest temperature at which the precursor by itself goes on depositing its metal, or a carbide, nitride, oxide or phosphide of it, in K", "methods_and_checks": ["Our own mean-field simulations of thermal ALD on one face of the film, every 25 °C from 50 to 650 °C, with rate constants from plane-wave DFT: rev-vdW-DF2's structures and vibrations, and each functional's single points. Doses are 10 Pa of the precursor for 2 s and 100 Pa of each co-reactant for 10 s. optB88-vdW is close kin to rev-vdW-DF2, and RPBE has no dispersion, which can give a molecule a false barrier to landing. The model has only the film's own surface and buries free carbon only where a quantity says so, so it can miss the decomposition that ends a real window. It assumes that by-products never return, so that an uphill cycle can run, that a dose of Si or B limits itself, and that just one layer of a compound film can react in a cycle, and mixes freely. It also assumes that H and a co-reactant's own species don't crowd the precursor's, though in DFT's layers they do. Many windows rest on that, so a note gives rev-vdW-DF2's value with shared crowding where it differs. Each cycle has its own list of steps, whose choice can change a carbon-bearing precursor's growth hundreds of times, and decide whether there is any. A full layer can jam, since a step's products need their whole size in it, which can give a false lack of growth. Growth can be very sensitive to those sizes: making one residue 7% smaller cut one cycle's a hundredfold, and giving fragments that differ only in H their own sizes, in place of one, moved some onsets by over 200 K, in several functionals alike. Growth counts as the film's where it's near its composition, the precursor doesn't go on depositing with its residues, and no one foreign solid stays favoured, with over one atom a nm² of its foreign elements on the face, through all the doses (in unlimited growth, the precursor's) of the last cycle, or of most of the last ones where they swing. One usually is after some dose, so a real film may be impure. Growth doesn't count as self-limited where a longer dose of the precursor, or of a co-reactant with Al or Zn, was found to raise the deposit steeply, to several layers. All four functionals put every checked deposition from a halide, a carbonyl or RuO4 too far uphill, by about half of its enthalpy's mean size, so a lack of growth, or etching, may be false even where they agree. This model missed our pass mark against published processes (70% of each outcome right, and temperatures within 50 K, better than guessing their median and 75% in order). So did an earlier version, whose cases guided its changes. It ran at its own doses, on flat faces, and is fitted to no case, but wasn't built blind to any. Growth counted, self-limited or not, at any temperature that the paper tried, unless one foreign solid stayed favoured. The figures are rev-vdW-DF2's. Its new cases are too few for a pass. Of 6 processes that grew the metal, it grew it in 3, but all of those are just old cases with one more dose. In 6 that grew an oxide or a nitride, it grew no metal, but nothing else either. For 7 precursors, its temperatures of decomposition were a mean 219 K from the published ones (42% of the absolute temperature; +162 K with its sign), or 120 K (23%; +40 K) if their carbon can become graphite, against 85 K for guessing their median. Many of the published ones are only upper bounds, and one is disputed. On the old cases, which are no test of the changes, it grew the metal in 19 of the 24 that did (RPBE in 4, and rev-vdW-DF2 in 2 if every adsorbate crowds every other), and wrongly in 3 of the 11 that didn't. It was off by 78 K (16%; +58 K) in 18 lowest reported temperatures of growth, against 47 K for guessing, and by 267 K (50%; +255 K) in 8 of decomposition, or 126 K (24%; +37 K) with graphite, against 86 K. Temperatures outside 50 to 650 °C count as those ends, and without graphite 9 of the 15 precursors didn't decompose below 650 °C. Most of the processes that grew the metal burn the ligands of Ru, Rh or Ir, and none confirms the model's growth from a chloride, or of a silicide or an aluminide. The model also missed our pass mark on published processes for Co, Cu, Ni, Pt, W and four nitrides, with no silicide or aluminide among them. They were listed beforehand, but the model was then changed after runs on closely related cycles, and a few weren't calculated. In rev-vdW-DF2 it grew the metal in 13 of 15 that did (7 if every adsorbate crowds every other, and 4 in RPBE), though two of those were only a Cu precursor's own decomposition. The count stayed at 13 until more of nitrogen's steps were added, which made it 14, but that came after these results had been seen, so the gain is no test. It grew the metal in just 2 of 12 more that had been set aside as poorer tests. It grew a conducting nitride in 2 of 10 that did, and only from 450 °C. Of 28 that gave an oxide, another nitride or nothing, it wrongly grew the conductor in 11 (4 with that crowding), and nothing in 14. With O₂ or O₃ as the only co-reactant, all 12 processes of Co, Cu, Ni and W really gave oxides, but it gave the metal in 7. It was off by a mean 122 K (23% of the absolute temperature; +89 K with its sign) in 11 lowest reported temperatures of growth, most of all on the nitrides, against 79 K for guessing their median. In 11 temperatures of decomposition, many only bounds and none on Cu or Ni, it was off by 264 K (51%; +264 K), or 135 K (26%; +84 K) with graphite, against 66 K. Those figures count as 650 °C the 2 that didn't grow below that, and the 7 that didn't decompose (1 with graphite)."], "members": [{"member": "Rh(C2H4)2(acac)", "note": "No temperature can be given in rev-vdW-DF2, r²SCAN+rVV10, optB88-vdW and RPBE. In the model all sites are alike, and each fragment and top has the best place that was found, so on this face every site can act as the step's edge, and the terraces have no paths of their own. The precursor's carbon has no sink in the model's main runs, so any that stays shuts the face, and limits the growth by assumption. A lack of deposition by the precursor alone, or a window's upper end, is therefore no sign that it's stable. In the other limit, if its carbon can also become graphite with no barrier, which may be too easy, the precursor alone first goes on depositing at 150 °C in rev-vdW-DF2. Only bare C atoms and chains become graphite, so any other fragments can jam the face, and delay that by over 100 K. Near or below the simulated amounts of C*, DFT's layers rebuild the face or react, so their saturation is unsure, and a real face may go on reacting."}, {"member": "Rh(acac)(CO)2", "note": "No temperature can be given in rev-vdW-DF2, r²SCAN+rVV10, optB88-vdW and RPBE. In the model all sites are alike, and each fragment and top has the best place that was found, so on this face every site can act as the step's edge, and the terraces have no paths of their own. As the precursor lands, a ligand already lets go of much of its hold on the metal, so its binding includes that, and its first barriers aren't those of the whole molecule. Whether a search finds such a form is partly chance, and can make similar precursors' binding differ by over 2 eV. The precursor's carbon has no sink in the model's main runs, so any that stays shuts the face, and limits the growth by assumption. A lack of deposition by the precursor alone, or a window's upper end, is therefore no sign that it's stable. In the other limit, if its carbon can also become graphite with no barrier, which may be too easy, the precursor alone first goes on depositing at 125 °C in rev-vdW-DF2. Only bare C atoms and chains become graphite, so any other fragments can jam the face, and delay that by over 100 K. Near or below the simulated amounts of C*, DFT's layers rebuild the face or react, so their saturation is unsure, and a real face may go on reacting."}, {"member": "Rh(acac)(cod)", "note": "No temperature can be given in rev-vdW-DF2, r²SCAN+rVV10, optB88-vdW and RPBE. In the model all sites are alike, and each fragment and top has the best place that was found, so on this face every site can act as the step's edge, and the terraces have no paths of their own. As the precursor lands, a ligand already lets go of much of its hold on the metal, so its binding includes that, and its first barriers aren't those of the whole molecule. Whether a search finds such a form is partly chance, and can make similar precursors' binding differ by over 2 eV. The precursor's carbon has no sink in the model's main runs, so any that stays shuts the face, and limits the growth by assumption. A lack of deposition by the precursor alone, or a window's upper end, is therefore no sign that it's stable. In the other limit, if its carbon can also become graphite with no barrier, which may be too easy, the precursor alone first goes on depositing at 275 °C in rev-vdW-DF2. Only bare C atoms and chains become graphite, so any other fragments can jam the face, and delay that by over 100 K. Near or below the simulated amounts of C*, DFT's layers rebuild the face or react, so their saturation is unsure, and a real face may go on reacting."}, {"member": "Rh(acac)3", "note": "No temperature can be given in rev-vdW-DF2, r²SCAN+rVV10, optB88-vdW and RPBE. In the model all sites are alike, and each fragment and top has the best place that was found, so on this face every site can act as the step's edge, and the terraces have no paths of their own. The precursor's carbon has no sink in the model's main runs, so any that stays shuts the face, and limits the growth by assumption. A lack of deposition by the precursor alone, or a window's upper end, is therefore no sign that it's stable. In the other limit, if its carbon can also become graphite with no barrier, which may be too easy, the precursor alone first goes on depositing at 200 °C in rev-vdW-DF2. Only bare C atoms and chains become graphite, so any other fragments can jam the face, and delay that by over 100 K. Near or below the simulated amounts of C*, DFT's layers rebuild the face or react, so their saturation is unsure, and a real face may go on reacting."}, {"member": "Rh(hfac)(CO)2", "note": "No temperature can be given in rev-vdW-DF2, r²SCAN+rVV10, optB88-vdW and RPBE. In the model all sites are alike, and each fragment and top has the best place that was found, so on this face every site can act as the step's edge, and the terraces have no paths of their own. As the precursor lands, a ligand already lets go of much of its hold on the metal, so its binding includes that, and its first barriers aren't those of the whole molecule. Whether a search finds such a form is partly chance, and can make similar precursors' binding differ by over 2 eV. The precursor's carbon has no sink in the model's main runs, so any that stays shuts the face, and limits the growth by assumption. A lack of deposition by the precursor alone, or a window's upper end, is therefore no sign that it's stable. In the other limit, if its carbon can also become graphite with no barrier, which may be too easy, the precursor alone still stops up to 650 °C in rev-vdW-DF2. Other residues, or fragments that don't reach bare C, can still shut the face, so that is no sign of stability either."}, {"member": "[RhCl(CO)2]2", "note": "In the model all sites are alike, and each fragment and top has the best place that was found, so on this face every site can act as the step's edge, and the terraces have no paths of their own. The precursor's carbon has no sink in the model's main runs, so any that stays shuts the face, and limits the growth by assumption. A lack of deposition by the precursor alone, or a window's upper end, is therefore no sign that it's stable. In the other limit, if its carbon can also become graphite with no barrier, which may be too easy, the precursor alone first goes on depositing at 175 °C in rev-vdW-DF2. Only bare C atoms and chains become graphite, so any other fragments can jam the face, and delay that by over 100 K. RhCl3 (which is assumed to be as volatile as RhI3) leaves as fast as its vapour pressure in the model allows at 475 to 575 °C in rev-vdW-DF2; 550 to 650 °C in r²SCAN+rVV10; 525 to 650 °C in optB88-vdW. That rate is an upper bound, and the pressure can be several powers of ten off, so any etching, onset or end of growth there is unsure.", "rev-vdW-DF2": 448.0, "r²SCAN+rVV10": 498.0, "optB88-vdW": 473.0, "RPBE": 423.0}, {"member": "[RhCl(PF3)2]2", "note": "In the model all sites are alike, and each fragment and top has the best place that was found, so on this face every site can act as the step's edge, and the terraces have no paths of their own. RhCl3 (which is assumed to be as volatile as RhI3) leaves as fast as its vapour pressure in the model allows at 550 to 625 °C in r²SCAN+rVV10; 525 to 550 °C in optB88-vdW. That rate is an upper bound, and the pressure can be several powers of ten off, so any etching, onset or end of growth there is unsure.", "rev-vdW-DF2": 573.0, "r²SCAN+rVV10": 648.0, "optB88-vdW": 573.0, "RPBE": 523.0}], "agreement": {"margin": 25.0, "all methods but RPBE": {"on_each_member's_sign": {"agree": 2, "disagree": 0}, "on_each_pair's_order": {"agree": 1, "disagree": 0}}, "all methods": {"on_each_member's_sign": {"agree": 2, "disagree": 0}, "on_each_pair's_order": {"agree": 1, "disagree": 0}}, "r²SCAN+rVV10 against rev-vdW-DF2": {"on_each_member's_sign": {"agree": 2, "disagree": 0}, "on_each_pair's_order": {"agree": 1, "disagree": 0}, "mean_difference": 62.5, "mean_absolute_difference_as_percent_of_the_mean_size": 12.2, "mean_absolute_difference_in_changes_between_members_as_percent_of_their_mean_size": 20.0}, "optB88-vdW against rev-vdW-DF2": {"on_each_member's_sign": {"agree": 2, "disagree": 0}, "on_each_pair's_order": {"agree": 1, "disagree": 0}, "mean_difference": 12.5, "mean_absolute_difference_as_percent_of_the_mean_size": 2.4, "mean_absolute_difference_in_changes_between_members_as_percent_of_their_mean_size": 20.0}, "RPBE against rev-vdW-DF2": {"on_each_member's_sign": {"agree": 2, "disagree": 0}, "on_each_pair's_order": {"agree": 1, "disagree": 0}, "mean_difference": -37.5, "mean_absolute_difference_as_percent_of_the_mean_size": 7.3, "mean_absolute_difference_in_changes_between_members_as_percent_of_their_mean_size": 20.0}}}, {"quantity": "the lowest temperature at which one dose of the precursor by itself leaves a C atom a nm² in broken ligands, in K", "methods_and_checks": ["Our own mean-field simulations of thermal ALD on one face of the film, every 25 °C from 50 to 650 °C, with rate constants from plane-wave DFT: rev-vdW-DF2's structures and vibrations, and each functional's single points. Doses are 10 Pa of the precursor for 2 s and 100 Pa of each co-reactant for 10 s. optB88-vdW is close kin to rev-vdW-DF2, and RPBE has no dispersion, which can give a molecule a false barrier to landing. The model has only the film's own surface and buries free carbon only where a quantity says so, so it can miss the decomposition that ends a real window. It assumes that by-products never return, so that an uphill cycle can run, that a dose of Si or B limits itself, and that just one layer of a compound film can react in a cycle, and mixes freely. It also assumes that H and a co-reactant's own species don't crowd the precursor's, though in DFT's layers they do. Many windows rest on that, so a note gives rev-vdW-DF2's value with shared crowding where it differs. Each cycle has its own list of steps, whose choice can change a carbon-bearing precursor's growth hundreds of times, and decide whether there is any. A full layer can jam, since a step's products need their whole size in it, which can give a false lack of growth. Growth can be very sensitive to those sizes: making one residue 7% smaller cut one cycle's a hundredfold, and giving fragments that differ only in H their own sizes, in place of one, moved some onsets by over 200 K, in several functionals alike. Growth counts as the film's where it's near its composition, the precursor doesn't go on depositing with its residues, and no one foreign solid stays favoured, with over one atom a nm² of its foreign elements on the face, through all the doses (in unlimited growth, the precursor's) of the last cycle, or of most of the last ones where they swing. One usually is after some dose, so a real film may be impure. Growth doesn't count as self-limited where a longer dose of the precursor, or of a co-reactant with Al or Zn, was found to raise the deposit steeply, to several layers. All four functionals put every checked deposition from a halide, a carbonyl or RuO4 too far uphill, by about half of its enthalpy's mean size, so a lack of growth, or etching, may be false even where they agree. This model missed our pass mark against published processes (70% of each outcome right, and temperatures within 50 K, better than guessing their median and 75% in order). So did an earlier version, whose cases guided its changes. It ran at its own doses, on flat faces, and is fitted to no case, but wasn't built blind to any. Growth counted, self-limited or not, at any temperature that the paper tried, unless one foreign solid stayed favoured. The figures are rev-vdW-DF2's. Its new cases are too few for a pass. Of 6 processes that grew the metal, it grew it in 3, but all of those are just old cases with one more dose. In 6 that grew an oxide or a nitride, it grew no metal, but nothing else either. For 7 precursors, its temperatures of decomposition were a mean 219 K from the published ones (42% of the absolute temperature; +162 K with its sign), or 120 K (23%; +40 K) if their carbon can become graphite, against 85 K for guessing their median. Many of the published ones are only upper bounds, and one is disputed. On the old cases, which are no test of the changes, it grew the metal in 19 of the 24 that did (RPBE in 4, and rev-vdW-DF2 in 2 if every adsorbate crowds every other), and wrongly in 3 of the 11 that didn't. It was off by 78 K (16%; +58 K) in 18 lowest reported temperatures of growth, against 47 K for guessing, and by 267 K (50%; +255 K) in 8 of decomposition, or 126 K (24%; +37 K) with graphite, against 86 K. Temperatures outside 50 to 650 °C count as those ends, and without graphite 9 of the 15 precursors didn't decompose below 650 °C. Most of the processes that grew the metal burn the ligands of Ru, Rh or Ir, and none confirms the model's growth from a chloride, or of a silicide or an aluminide. The model also missed our pass mark on published processes for Co, Cu, Ni, Pt, W and four nitrides, with no silicide or aluminide among them. They were listed beforehand, but the model was then changed after runs on closely related cycles, and a few weren't calculated. In rev-vdW-DF2 it grew the metal in 13 of 15 that did (7 if every adsorbate crowds every other, and 4 in RPBE), though two of those were only a Cu precursor's own decomposition. The count stayed at 13 until more of nitrogen's steps were added, which made it 14, but that came after these results had been seen, so the gain is no test. It grew the metal in just 2 of 12 more that had been set aside as poorer tests. It grew a conducting nitride in 2 of 10 that did, and only from 450 °C. Of 28 that gave an oxide, another nitride or nothing, it wrongly grew the conductor in 11 (4 with that crowding), and nothing in 14. With O₂ or O₃ as the only co-reactant, all 12 processes of Co, Cu, Ni and W really gave oxides, but it gave the metal in 7. It was off by a mean 122 K (23% of the absolute temperature; +89 K with its sign) in 11 lowest reported temperatures of growth, most of all on the nitrides, against 79 K for guessing their median. In 11 temperatures of decomposition, many only bounds and none on Cu or Ni, it was off by 264 K (51%; +264 K), or 135 K (26%; +84 K) with graphite, against 66 K. Those figures count as 650 °C the 2 that didn't grow below that, and the 7 that didn't decompose (1 with graphite)."], "members": [{"member": "Rh(C2H4)2(acac)", "note": "None up to 923 K in RPBE. Perhaps lower in rev-vdW-DF2, r²SCAN+rVV10 and optB88-vdW. In the model all sites are alike, and each fragment and top has the best place that was found, so on this face every site can act as the step's edge, and the terraces have no paths of their own. The precursor's carbon has no sink in the model's main runs, so any that stays shuts the face, and limits the growth by assumption. A lack of deposition by the precursor alone, or a window's upper end, is therefore no sign that it's stable. In the other limit, if its carbon can also become graphite with no barrier, which may be too easy, the precursor alone first goes on depositing at 150 °C in rev-vdW-DF2. Only bare C atoms and chains become graphite, so any other fragments can jam the face, and delay that by over 100 K. Near or below the simulated amounts of C*, DFT's layers rebuild the face or react, so their saturation is unsure, and a real face may go on reacting.", "rev-vdW-DF2": 323.0, "r²SCAN+rVV10": 323.0, "optB88-vdW": 323.0}, {"member": "Rh(acac)(CO)2", "note": "Perhaps lower in rev-vdW-DF2, r²SCAN+rVV10, optB88-vdW and RPBE. In the model all sites are alike, and each fragment and top has the best place that was found, so on this face every site can act as the step's edge, and the terraces have no paths of their own. As the precursor lands, a ligand already lets go of much of its hold on the metal, so its binding includes that, and its first barriers aren't those of the whole molecule. Whether a search finds such a form is partly chance, and can make similar precursors' binding differ by over 2 eV. The precursor's carbon has no sink in the model's main runs, so any that stays shuts the face, and limits the growth by assumption. A lack of deposition by the precursor alone, or a window's upper end, is therefore no sign that it's stable. In the other limit, if its carbon can also become graphite with no barrier, which may be too easy, the precursor alone first goes on depositing at 125 °C in rev-vdW-DF2. Only bare C atoms and chains become graphite, so any other fragments can jam the face, and delay that by over 100 K. Near or below the simulated amounts of C*, DFT's layers rebuild the face or react, so their saturation is unsure, and a real face may go on reacting.", "rev-vdW-DF2": 323.0, "r²SCAN+rVV10": 323.0, "optB88-vdW": 323.0, "RPBE": 323.0}, {"member": "Rh(acac)(cod)", "note": "Perhaps lower in rev-vdW-DF2, r²SCAN+rVV10, optB88-vdW and RPBE. In the model all sites are alike, and each fragment and top has the best place that was found, so on this face every site can act as the step's edge, and the terraces have no paths of their own. As the precursor lands, a ligand already lets go of much of its hold on the metal, so its binding includes that, and its first barriers aren't those of the whole molecule. Whether a search finds such a form is partly chance, and can make similar precursors' binding differ by over 2 eV. The precursor's carbon has no sink in the model's main runs, so any that stays shuts the face, and limits the growth by assumption. A lack of deposition by the precursor alone, or a window's upper end, is therefore no sign that it's stable. In the other limit, if its carbon can also become graphite with no barrier, which may be too easy, the precursor alone first goes on depositing at 275 °C in rev-vdW-DF2. Only bare C atoms and chains become graphite, so any other fragments can jam the face, and delay that by over 100 K. Near or below the simulated amounts of C*, DFT's layers rebuild the face or react, so their saturation is unsure, and a real face may go on reacting.", "rev-vdW-DF2": 323.0, "r²SCAN+rVV10": 323.0, "optB88-vdW": 323.0, "RPBE": 323.0}, {"member": "Rh(acac)3", "note": "None up to 923 K in RPBE. Perhaps lower in rev-vdW-DF2, r²SCAN+rVV10 and optB88-vdW. In the model all sites are alike, and each fragment and top has the best place that was found, so on this face every site can act as the step's edge, and the terraces have no paths of their own. The precursor's carbon has no sink in the model's main runs, so any that stays shuts the face, and limits the growth by assumption. A lack of deposition by the precursor alone, or a window's upper end, is therefore no sign that it's stable. In the other limit, if its carbon can also become graphite with no barrier, which may be too easy, the precursor alone first goes on depositing at 200 °C in rev-vdW-DF2. Only bare C atoms and chains become graphite, so any other fragments can jam the face, and delay that by over 100 K. Near or below the simulated amounts of C*, DFT's layers rebuild the face or react, so their saturation is unsure, and a real face may go on reacting.", "rev-vdW-DF2": 323.0, "r²SCAN+rVV10": 323.0, "optB88-vdW": 323.0}, {"member": "Rh(hfac)(CO)2", "note": "Perhaps lower in rev-vdW-DF2, r²SCAN+rVV10, optB88-vdW and RPBE. In the model all sites are alike, and each fragment and top has the best place that was found, so on this face every site can act as the step's edge, and the terraces have no paths of their own. As the precursor lands, a ligand already lets go of much of its hold on the metal, so its binding includes that, and its first barriers aren't those of the whole molecule. Whether a search finds such a form is partly chance, and can make similar precursors' binding differ by over 2 eV. The precursor's carbon has no sink in the model's main runs, so any that stays shuts the face, and limits the growth by assumption. A lack of deposition by the precursor alone, or a window's upper end, is therefore no sign that it's stable. In the other limit, if its carbon can also become graphite with no barrier, which may be too easy, the precursor alone still stops up to 650 °C in rev-vdW-DF2. Other residues, or fragments that don't reach bare C, can still shut the face, so that is no sign of stability either.", "rev-vdW-DF2": 323.0, "r²SCAN+rVV10": 323.0, "optB88-vdW": 323.0, "RPBE": 323.0}, {"member": "[RhCl(CO)2]2", "note": "None up to 923 K in rev-vdW-DF2, r²SCAN+rVV10, optB88-vdW and RPBE. In the model all sites are alike, and each fragment and top has the best place that was found, so on this face every site can act as the step's edge, and the terraces have no paths of their own. The precursor's carbon has no sink in the model's main runs, so any that stays shuts the face, and limits the growth by assumption. A lack of deposition by the precursor alone, or a window's upper end, is therefore no sign that it's stable. In the other limit, if its carbon can also become graphite with no barrier, which may be too easy, the precursor alone first goes on depositing at 175 °C in rev-vdW-DF2. Only bare C atoms and chains become graphite, so any other fragments can jam the face, and delay that by over 100 K. RhCl3 (which is assumed to be as volatile as RhI3) leaves as fast as its vapour pressure in the model allows at 475 to 575 °C in rev-vdW-DF2; 550 to 650 °C in r²SCAN+rVV10; 525 to 650 °C in optB88-vdW. That rate is an upper bound, and the pressure can be several powers of ten off, so any etching, onset or end of growth there is unsure."}], "agreement": {"margin": 25.0, "all methods but RPBE": {"on_each_member's_sign": {"agree": 5, "disagree": 0}, "on_each_pair's_order": {"agree": 0, "disagree": 0, "too_close_to_tell": 10}}, "all methods": {"on_each_member's_sign": {"agree": 5, "disagree": 0}, "on_each_pair's_order": {"agree": 0, "disagree": 0, "too_close_to_tell": 10}}, "r²SCAN+rVV10 against rev-vdW-DF2": {"on_each_member's_sign": {"agree": 5, "disagree": 0}, "on_each_pair's_order": {"agree": 0, "disagree": 0, "too_close_to_tell": 10}, "mean_difference": 0.0, "mean_absolute_difference_as_percent_of_the_mean_size": 0.0, "mean_absolute_difference_in_changes_between_members_as_percent_of_their_mean_size": null}, "optB88-vdW against rev-vdW-DF2": {"on_each_member's_sign": {"agree": 5, "disagree": 0}, "on_each_pair's_order": {"agree": 0, "disagree": 0, "too_close_to_tell": 10}, "mean_difference": 0.0, "mean_absolute_difference_as_percent_of_the_mean_size": 0.0, "mean_absolute_difference_in_changes_between_members_as_percent_of_their_mean_size": null}, "RPBE against rev-vdW-DF2": {"on_each_member's_sign": {"agree": 3, "disagree": 0}, "on_each_pair's_order": {"agree": 0, "disagree": 0, "too_close_to_tell": 3}, "mean_difference": 0.0, "mean_absolute_difference_as_percent_of_the_mean_size": 0.0, "mean_absolute_difference_in_changes_between_members_as_percent_of_their_mean_size": null}}}, {"quantity": "the lowest temperature at which the precursor by itself goes on depositing if its carbon can also become graphite with no barrier, in K", "methods_and_checks": ["Our own mean-field simulations of thermal ALD on one face of the film, every 25 °C from 50 to 650 °C, with rate constants from plane-wave DFT: rev-vdW-DF2's structures and vibrations, and each functional's single points. Doses are 10 Pa of the precursor for 2 s and 100 Pa of each co-reactant for 10 s. optB88-vdW is close kin to rev-vdW-DF2, and RPBE has no dispersion, which can give a molecule a false barrier to landing. The model has only the film's own surface and buries free carbon only where a quantity says so, so it can miss the decomposition that ends a real window. It assumes that by-products never return, so that an uphill cycle can run, that a dose of Si or B limits itself, and that just one layer of a compound film can react in a cycle, and mixes freely. It also assumes that H and a co-reactant's own species don't crowd the precursor's, though in DFT's layers they do. Many windows rest on that, so a note gives rev-vdW-DF2's value with shared crowding where it differs. Each cycle has its own list of steps, whose choice can change a carbon-bearing precursor's growth hundreds of times, and decide whether there is any. A full layer can jam, since a step's products need their whole size in it, which can give a false lack of growth. Growth can be very sensitive to those sizes: making one residue 7% smaller cut one cycle's a hundredfold, and giving fragments that differ only in H their own sizes, in place of one, moved some onsets by over 200 K, in several functionals alike. Growth counts as the film's where it's near its composition, the precursor doesn't go on depositing with its residues, and no one foreign solid stays favoured, with over one atom a nm² of its foreign elements on the face, through all the doses (in unlimited growth, the precursor's) of the last cycle, or of most of the last ones where they swing. One usually is after some dose, so a real film may be impure. Growth doesn't count as self-limited where a longer dose of the precursor, or of a co-reactant with Al or Zn, was found to raise the deposit steeply, to several layers. All four functionals put every checked deposition from a halide, a carbonyl or RuO4 too far uphill, by about half of its enthalpy's mean size, so a lack of growth, or etching, may be false even where they agree. This model missed our pass mark against published processes (70% of each outcome right, and temperatures within 50 K, better than guessing their median and 75% in order). So did an earlier version, whose cases guided its changes. It ran at its own doses, on flat faces, and is fitted to no case, but wasn't built blind to any. Growth counted, self-limited or not, at any temperature that the paper tried, unless one foreign solid stayed favoured. The figures are rev-vdW-DF2's. Its new cases are too few for a pass. Of 6 processes that grew the metal, it grew it in 3, but all of those are just old cases with one more dose. In 6 that grew an oxide or a nitride, it grew no metal, but nothing else either. For 7 precursors, its temperatures of decomposition were a mean 219 K from the published ones (42% of the absolute temperature; +162 K with its sign), or 120 K (23%; +40 K) if their carbon can become graphite, against 85 K for guessing their median. Many of the published ones are only upper bounds, and one is disputed. On the old cases, which are no test of the changes, it grew the metal in 19 of the 24 that did (RPBE in 4, and rev-vdW-DF2 in 2 if every adsorbate crowds every other), and wrongly in 3 of the 11 that didn't. It was off by 78 K (16%; +58 K) in 18 lowest reported temperatures of growth, against 47 K for guessing, and by 267 K (50%; +255 K) in 8 of decomposition, or 126 K (24%; +37 K) with graphite, against 86 K. Temperatures outside 50 to 650 °C count as those ends, and without graphite 9 of the 15 precursors didn't decompose below 650 °C. Most of the processes that grew the metal burn the ligands of Ru, Rh or Ir, and none confirms the model's growth from a chloride, or of a silicide or an aluminide. The model also missed our pass mark on published processes for Co, Cu, Ni, Pt, W and four nitrides, with no silicide or aluminide among them. They were listed beforehand, but the model was then changed after runs on closely related cycles, and a few weren't calculated. In rev-vdW-DF2 it grew the metal in 13 of 15 that did (7 if every adsorbate crowds every other, and 4 in RPBE), though two of those were only a Cu precursor's own decomposition. The count stayed at 13 until more of nitrogen's steps were added, which made it 14, but that came after these results had been seen, so the gain is no test. It grew the metal in just 2 of 12 more that had been set aside as poorer tests. It grew a conducting nitride in 2 of 10 that did, and only from 450 °C. Of 28 that gave an oxide, another nitride or nothing, it wrongly grew the conductor in 11 (4 with that crowding), and nothing in 14. With O₂ or O₃ as the only co-reactant, all 12 processes of Co, Cu, Ni and W really gave oxides, but it gave the metal in 7. It was off by a mean 122 K (23% of the absolute temperature; +89 K with its sign) in 11 lowest reported temperatures of growth, most of all on the nitrides, against 79 K for guessing their median. In 11 temperatures of decomposition, many only bounds and none on Cu or Ni, it was off by 264 K (51%; +264 K), or 135 K (26%; +84 K) with graphite, against 66 K. Those figures count as 650 °C the 2 that didn't grow below that, and the 7 that didn't decompose (1 with graphite)."], "members": [{"member": "Rh(C2H4)2(acac)", "note": "No temperature can be given in RPBE. In the model all sites are alike, and each fragment and top has the best place that was found, so on this face every site can act as the step's edge, and the terraces have no paths of their own. The precursor's carbon has no sink in the model's main runs, so any that stays shuts the face, and limits the growth by assumption. A lack of deposition by the precursor alone, or a window's upper end, is therefore no sign that it's stable. In the other limit, if its carbon can also become graphite with no barrier, which may be too easy, the precursor alone first goes on depositing at 150 °C in rev-vdW-DF2. Only bare C atoms and chains become graphite, so any other fragments can jam the face, and delay that by over 100 K. Near or below the simulated amounts of C*, DFT's layers rebuild the face or react, so their saturation is unsure, and a real face may go on reacting.", "rev-vdW-DF2": 423.0, "r²SCAN+rVV10": 448.0, "optB88-vdW": 423.0}, {"member": "Rh(acac)(CO)2", "note": "In the model all sites are alike, and each fragment and top has the best place that was found, so on this face every site can act as the step's edge, and the terraces have no paths of their own. As the precursor lands, a ligand already lets go of much of its hold on the metal, so its binding includes that, and its first barriers aren't those of the whole molecule. Whether a search finds such a form is partly chance, and can make similar precursors' binding differ by over 2 eV. The precursor's carbon has no sink in the model's main runs, so any that stays shuts the face, and limits the growth by assumption. A lack of deposition by the precursor alone, or a window's upper end, is therefore no sign that it's stable. In the other limit, if its carbon can also become graphite with no barrier, which may be too easy, the precursor alone first goes on depositing at 125 °C in rev-vdW-DF2. Only bare C atoms and chains become graphite, so any other fragments can jam the face, and delay that by over 100 K. Near or below the simulated amounts of C*, DFT's layers rebuild the face or react, so their saturation is unsure, and a real face may go on reacting.", "rev-vdW-DF2": 398.0, "r²SCAN+rVV10": 423.0, "optB88-vdW": 423.0, "RPBE": 398.0}, {"member": "Rh(acac)(cod)", "note": "No temperature can be given in RPBE. In the model all sites are alike, and each fragment and top has the best place that was found, so on this face every site can act as the step's edge, and the terraces have no paths of their own. As the precursor lands, a ligand already lets go of much of its hold on the metal, so its binding includes that, and its first barriers aren't those of the whole molecule. Whether a search finds such a form is partly chance, and can make similar precursors' binding differ by over 2 eV. The precursor's carbon has no sink in the model's main runs, so any that stays shuts the face, and limits the growth by assumption. A lack of deposition by the precursor alone, or a window's upper end, is therefore no sign that it's stable. In the other limit, if its carbon can also become graphite with no barrier, which may be too easy, the precursor alone first goes on depositing at 275 °C in rev-vdW-DF2. Only bare C atoms and chains become graphite, so any other fragments can jam the face, and delay that by over 100 K. Near or below the simulated amounts of C*, DFT's layers rebuild the face or react, so their saturation is unsure, and a real face may go on reacting.", "rev-vdW-DF2": 548.0, "r²SCAN+rVV10": 623.0, "optB88-vdW": 523.0}, {"member": "Rh(acac)3", "note": "No temperature can be given in RPBE. In the model all sites are alike, and each fragment and top has the best place that was found, so on this face every site can act as the step's edge, and the terraces have no paths of their own. The precursor's carbon has no sink in the model's main runs, so any that stays shuts the face, and limits the growth by assumption. A lack of deposition by the precursor alone, or a window's upper end, is therefore no sign that it's stable. In the other limit, if its carbon can also become graphite with no barrier, which may be too easy, the precursor alone first goes on depositing at 200 °C in rev-vdW-DF2. Only bare C atoms and chains become graphite, so any other fragments can jam the face, and delay that by over 100 K. Near or below the simulated amounts of C*, DFT's layers rebuild the face or react, so their saturation is unsure, and a real face may go on reacting.", "rev-vdW-DF2": 473.0, "r²SCAN+rVV10": 523.0, "optB88-vdW": 473.0}, {"member": "Rh(hfac)(CO)2", "note": "No temperature can be given in rev-vdW-DF2, optB88-vdW and RPBE. In the model all sites are alike, and each fragment and top has the best place that was found, so on this face every site can act as the step's edge, and the terraces have no paths of their own. As the precursor lands, a ligand already lets go of much of its hold on the metal, so its binding includes that, and its first barriers aren't those of the whole molecule. Whether a search finds such a form is partly chance, and can make similar precursors' binding differ by over 2 eV. The precursor's carbon has no sink in the model's main runs, so any that stays shuts the face, and limits the growth by assumption. A lack of deposition by the precursor alone, or a window's upper end, is therefore no sign that it's stable. In the other limit, if its carbon can also become graphite with no barrier, which may be too easy, the precursor alone still stops up to 650 °C in rev-vdW-DF2. Other residues, or fragments that don't reach bare C, can still shut the face, so that is no sign of stability either.", "r²SCAN+rVV10": 923.0}, {"member": "[RhCl(CO)2]2", "note": "In the model all sites are alike, and each fragment and top has the best place that was found, so on this face every site can act as the step's edge, and the terraces have no paths of their own. The precursor's carbon has no sink in the model's main runs, so any that stays shuts the face, and limits the growth by assumption. A lack of deposition by the precursor alone, or a window's upper end, is therefore no sign that it's stable. In the other limit, if its carbon can also become graphite with no barrier, which may be too easy, the precursor alone first goes on depositing at 175 °C in rev-vdW-DF2. Only bare C atoms and chains become graphite, so any other fragments can jam the face, and delay that by over 100 K. RhCl3 (which is assumed to be as volatile as RhI3) leaves as fast as its vapour pressure in the model allows at 475 to 575 °C in rev-vdW-DF2; 550 to 650 °C in r²SCAN+rVV10; 525 to 650 °C in optB88-vdW. That rate is an upper bound, and the pressure can be several powers of ten off, so any etching, onset or end of growth there is unsure.", "rev-vdW-DF2": 448.0, "r²SCAN+rVV10": 498.0, "optB88-vdW": 473.0, "RPBE": 423.0}], "agreement": {"margin": 25.0, "all methods but RPBE": {"on_each_member's_sign": {"agree": 5, "disagree": 0}, "on_each_pair's_order": {"agree": 7, "disagree": 0, "too_close_to_tell": 3}}, "all methods": {"on_each_member's_sign": {"agree": 5, "disagree": 0}, "on_each_pair's_order": {"agree": 6, "disagree": 0, "too_close_to_tell": 4}}, "rev-vdW-DF2 against r²SCAN+rVV10": {"on_each_member's_sign": {"agree": 5, "disagree": 0}, "on_each_pair's_order": {"agree": 7, "disagree": 0, "too_close_to_tell": 3}, "mean_difference": -45.0, "mean_absolute_difference_as_percent_of_the_mean_size": 8.9, "mean_absolute_difference_in_changes_between_members_as_percent_of_their_mean_size": 26.3}, "optB88-vdW against r²SCAN+rVV10": {"on_each_member's_sign": {"agree": 5, "disagree": 0}, "on_each_pair's_order": {"agree": 8, "disagree": 0, "too_close_to_tell": 2}, "mean_difference": -40.0, "mean_absolute_difference_as_percent_of_the_mean_size": 8.0, "mean_absolute_difference_in_changes_between_members_as_percent_of_their_mean_size": 47.4}, "RPBE against r²SCAN+rVV10": {"on_each_member's_sign": {"agree": 2, "disagree": 0}, "on_each_pair's_order": {"agree": 0, "disagree": 0, "too_close_to_tell": 1}, "mean_difference": -50.0, "mean_absolute_difference_as_percent_of_the_mean_size": 10.9, "mean_absolute_difference_in_changes_between_members_as_percent_of_their_mean_size": 66.7}}}, {"quantity": "the width of the film's window of self-limited growth up to 400 °C, in K (25 for each temperature in it)", "methods_and_checks": ["Our own mean-field simulations of thermal ALD on one face of the film, every 25 °C from 50 to 650 °C, with rate constants from plane-wave DFT: rev-vdW-DF2's structures and vibrations, and each functional's single points. Doses are 10 Pa of the precursor for 2 s and 100 Pa of each co-reactant for 10 s. optB88-vdW is close kin to rev-vdW-DF2, and RPBE has no dispersion, which can give a molecule a false barrier to landing. The model has only the film's own surface and buries free carbon only where a quantity says so, so it can miss the decomposition that ends a real window. It assumes that by-products never return, so that an uphill cycle can run, that a dose of Si or B limits itself, and that just one layer of a compound film can react in a cycle, and mixes freely. It also assumes that H and a co-reactant's own species don't crowd the precursor's, though in DFT's layers they do. Many windows rest on that, so a note gives rev-vdW-DF2's value with shared crowding where it differs. Each cycle has its own list of steps, whose choice can change a carbon-bearing precursor's growth hundreds of times, and decide whether there is any. A full layer can jam, since a step's products need their whole size in it, which can give a false lack of growth. Growth can be very sensitive to those sizes: making one residue 7% smaller cut one cycle's a hundredfold, and giving fragments that differ only in H their own sizes, in place of one, moved some onsets by over 200 K, in several functionals alike. Growth counts as the film's where it's near its composition, the precursor doesn't go on depositing with its residues, and no one foreign solid stays favoured, with over one atom a nm² of its foreign elements on the face, through all the doses (in unlimited growth, the precursor's) of the last cycle, or of most of the last ones where they swing. One usually is after some dose, so a real film may be impure. Growth doesn't count as self-limited where a longer dose of the precursor, or of a co-reactant with Al or Zn, was found to raise the deposit steeply, to several layers. All four functionals put every checked deposition from a halide, a carbonyl or RuO4 too far uphill, by about half of its enthalpy's mean size, so a lack of growth, or etching, may be false even where they agree. This model missed our pass mark against published processes (70% of each outcome right, and temperatures within 50 K, better than guessing their median and 75% in order). So did an earlier version, whose cases guided its changes. It ran at its own doses, on flat faces, and is fitted to no case, but wasn't built blind to any. Growth counted, self-limited or not, at any temperature that the paper tried, unless one foreign solid stayed favoured. The figures are rev-vdW-DF2's. Its new cases are too few for a pass. Of 6 processes that grew the metal, it grew it in 3, but all of those are just old cases with one more dose. In 6 that grew an oxide or a nitride, it grew no metal, but nothing else either. For 7 precursors, its temperatures of decomposition were a mean 219 K from the published ones (42% of the absolute temperature; +162 K with its sign), or 120 K (23%; +40 K) if their carbon can become graphite, against 85 K for guessing their median. Many of the published ones are only upper bounds, and one is disputed. On the old cases, which are no test of the changes, it grew the metal in 19 of the 24 that did (RPBE in 4, and rev-vdW-DF2 in 2 if every adsorbate crowds every other), and wrongly in 3 of the 11 that didn't. It was off by 78 K (16%; +58 K) in 18 lowest reported temperatures of growth, against 47 K for guessing, and by 267 K (50%; +255 K) in 8 of decomposition, or 126 K (24%; +37 K) with graphite, against 86 K. Temperatures outside 50 to 650 °C count as those ends, and without graphite 9 of the 15 precursors didn't decompose below 650 °C. Most of the processes that grew the metal burn the ligands of Ru, Rh or Ir, and none confirms the model's growth from a chloride, or of a silicide or an aluminide. The model also missed our pass mark on published processes for Co, Cu, Ni, Pt, W and four nitrides, with no silicide or aluminide among them. They were listed beforehand, but the model was then changed after runs on closely related cycles, and a few weren't calculated. In rev-vdW-DF2 it grew the metal in 13 of 15 that did (7 if every adsorbate crowds every other, and 4 in RPBE), though two of those were only a Cu precursor's own decomposition. The count stayed at 13 until more of nitrogen's steps were added, which made it 14, but that came after these results had been seen, so the gain is no test. It grew the metal in just 2 of 12 more that had been set aside as poorer tests. It grew a conducting nitride in 2 of 10 that did, and only from 450 °C. Of 28 that gave an oxide, another nitride or nothing, it wrongly grew the conductor in 11 (4 with that crowding), and nothing in 14. With O₂ or O₃ as the only co-reactant, all 12 processes of Co, Cu, Ni and W really gave oxides, but it gave the metal in 7. It was off by a mean 122 K (23% of the absolute temperature; +89 K with its sign) in 11 lowest reported temperatures of growth, most of all on the nitrides, against 79 K for guessing their median. In 11 temperatures of decomposition, many only bounds and none on Cu or Ni, it was off by 264 K (51%; +264 K), or 135 K (26%; +84 K) with graphite, against 66 K. Those figures count as 650 °C the 2 that didn't grow below that, and the 7 that didn't decompose (1 with graphite)."], "members": [{"member": "Rh(C2H4)2(acac)", "note": "In the model all sites are alike, and each fragment and top has the best place that was found, so on this face every site can act as the step's edge, and the terraces have no paths of their own. The precursor's carbon has no sink in the model's main runs, so any that stays shuts the face, and limits the growth by assumption. A lack of deposition by the precursor alone, or a window's upper end, is therefore no sign that it's stable. In the other limit, if its carbon can also become graphite with no barrier, which may be too easy, the precursor alone first goes on depositing at 150 °C in rev-vdW-DF2. Only bare C atoms and chains become graphite, so any other fragments can jam the face, and delay that by over 100 K. Near or below the simulated amounts of C* and Si*, DFT's layers rebuild the face or react, so their saturation is unsure, and a real face may go on reacting.", "rev-vdW-DF2": 0.0, "r²SCAN+rVV10": 0.0, "optB88-vdW": 0.0, "RPBE": 0.0}, {"member": "Rh(acac)(CO)2", "note": "In the model all sites are alike, and each fragment and top has the best place that was found, so on this face every site can act as the step's edge, and the terraces have no paths of their own. As the precursor lands, a ligand already lets go of much of its hold on the metal, so its binding includes that, and its first barriers aren't those of the whole molecule. Whether a search finds such a form is partly chance, and can make similar precursors' binding differ by over 2 eV. The precursor's carbon has no sink in the model's main runs, so any that stays shuts the face, and limits the growth by assumption. A lack of deposition by the precursor alone, or a window's upper end, is therefore no sign that it's stable. In the other limit, if its carbon can also become graphite with no barrier, which may be too easy, the precursor alone first goes on depositing at 125 °C in rev-vdW-DF2. Only bare C atoms and chains become graphite, so any other fragments can jam the face, and delay that by over 100 K. Near or below the simulated amounts of C* and Si*, DFT's layers rebuild the face or react, so their saturation is unsure, and a real face may go on reacting.", "rev-vdW-DF2": 0.0, "r²SCAN+rVV10": 0.0, "optB88-vdW": 0.0, "RPBE": 0.0}, {"member": "Rh(acac)(cod)", "note": "In the model all sites are alike, and each fragment and top has the best place that was found, so on this face every site can act as the step's edge, and the terraces have no paths of their own. As the precursor lands, a ligand already lets go of much of its hold on the metal, so its binding includes that, and its first barriers aren't those of the whole molecule. Whether a search finds such a form is partly chance, and can make similar precursors' binding differ by over 2 eV. The precursor's carbon has no sink in the model's main runs, so any that stays shuts the face, and limits the growth by assumption. A lack of deposition by the precursor alone, or a window's upper end, is therefore no sign that it's stable. In the other limit, if its carbon can also become graphite with no barrier, which may be too easy, the precursor alone first goes on depositing at 275 °C in rev-vdW-DF2. Only bare C atoms and chains become graphite, so any other fragments can jam the face, and delay that by over 100 K. Near or below the simulated amounts of C* and Si*, DFT's layers rebuild the face or react, so their saturation is unsure, and a real face may go on reacting.", "rev-vdW-DF2": 0.0, "r²SCAN+rVV10": 0.0, "optB88-vdW": 0.0, "RPBE": 0.0}, {"member": "Rh(acac)3", "note": "In the model all sites are alike, and each fragment and top has the best place that was found, so on this face every site can act as the step's edge, and the terraces have no paths of their own. The precursor's carbon has no sink in the model's main runs, so any that stays shuts the face, and limits the growth by assumption. A lack of deposition by the precursor alone, or a window's upper end, is therefore no sign that it's stable. In the other limit, if its carbon can also become graphite with no barrier, which may be too easy, the precursor alone first goes on depositing at 200 °C in rev-vdW-DF2. Only bare C atoms and chains become graphite, so any other fragments can jam the face, and delay that by over 100 K. Near or below the simulated amounts of C* and Si*, DFT's layers rebuild the face or react, so their saturation is unsure, and a real face may go on reacting.", "rev-vdW-DF2": 0.0, "r²SCAN+rVV10": 0.0, "optB88-vdW": 0.0, "RPBE": 0.0}, {"member": "Rh(hfac)(CO)2", "note": "In the model all sites are alike, and each fragment and top has the best place that was found, so on this face every site can act as the step's edge, and the terraces have no paths of their own. As the precursor lands, a ligand already lets go of much of its hold on the metal, so its binding includes that, and its first barriers aren't those of the whole molecule. Whether a search finds such a form is partly chance, and can make similar precursors' binding differ by over 2 eV. The precursor's carbon has no sink in the model's main runs, so any that stays shuts the face, and limits the growth by assumption. A lack of deposition by the precursor alone, or a window's upper end, is therefore no sign that it's stable. In the other limit, if its carbon can also become graphite with no barrier, which may be too easy, the precursor alone still stops up to 650 °C in rev-vdW-DF2. Other residues, or fragments that don't reach bare C, can still shut the face, so that is no sign of stability either. Near or below the simulated amounts of Si*, DFT's layers rebuild the face or react, so their saturation is unsure, and a real face may go on reacting.", "rev-vdW-DF2": 0.0, "r²SCAN+rVV10": 0.0, "optB88-vdW": 0.0, "RPBE": 0.0}, {"member": "[RhCl(CO)2]2", "note": "In the model all sites are alike, and each fragment and top has the best place that was found, so on this face every site can act as the step's edge, and the terraces have no paths of their own. The precursor's carbon has no sink in the model's main runs, so any that stays shuts the face, and limits the growth by assumption. A lack of deposition by the precursor alone, or a window's upper end, is therefore no sign that it's stable. In the other limit, if its carbon can also become graphite with no barrier, which may be too easy, the precursor alone first goes on depositing at 175 °C in rev-vdW-DF2. Only bare C atoms and chains become graphite, so any other fragments can jam the face, and delay that by over 100 K. RhCl3 (which is assumed to be as volatile as RhI3) leaves as fast as its vapour pressure in the model allows at 475 to 575 °C in rev-vdW-DF2; 550 to 650 °C in r²SCAN+rVV10; 525 to 650 °C in optB88-vdW. That rate is an upper bound, and the pressure can be several powers of ten off, so any etching, onset or end of growth there is unsure. At 100 to 200 °C in rev-vdW-DF2; 150 to 250 °C in r²SCAN+rVV10; 100 to 200 °C in optB88-vdW; 100 to 150 °C in RPBE growth counts as unlimited only because it's over 30 atoms a nm². It may be saturated, since one layer of Si or B can reduce about 70. At 50 °C in rev-vdW-DF2; 100 °C in r²SCAN+rVV10 the cycles don't settle, but swing, and their mean is given. Such swings need the model's uniform layer, and may not be real. Near or below the simulated amounts of Si*, DFT's layers rebuild the face or react, so their saturation is unsure, and a real face may go on reacting.", "rev-vdW-DF2": 0.0, "r²SCAN+rVV10": 0.0, "optB88-vdW": 0.0, "RPBE": 0.0}, {"member": "[RhCl(PF3)2]2", "note": "In the model all sites are alike, and each fragment and top has the best place that was found, so on this face every site can act as the step's edge, and the terraces have no paths of their own. RhCl3 (which is assumed to be as volatile as RhI3) leaves as fast as its vapour pressure in the model allows at 550 to 625 °C in r²SCAN+rVV10; 525 to 550 °C in optB88-vdW. That rate is an upper bound, and the pressure can be several powers of ten off, so any etching, onset or end of growth there is unsure. At 100 to 325 °C in rev-vdW-DF2; 150 to 400 °C in r²SCAN+rVV10; 75 to 325 °C in optB88-vdW; 125 to 275 °C in RPBE growth counts as unlimited only because it's over 30 atoms a nm². It may be saturated, since one layer of Si or B can reduce about 70. Near or below the simulated amounts of Si*, DFT's layers rebuild the face or react, so their saturation is unsure, and a real face may go on reacting.", "rev-vdW-DF2": 0.0, "r²SCAN+rVV10": 0.0, "optB88-vdW": 0.0, "RPBE": 0.0}], "agreement": {"margin": 25.0, "all methods but RPBE": {"on_each_member's_sign": {"agree": 0, "disagree": 0, "too_close_to_tell": 7}, "on_each_pair's_order": {"agree": 0, "disagree": 0, "too_close_to_tell": 21}}, "all methods": {"on_each_member's_sign": {"agree": 0, "disagree": 0, "too_close_to_tell": 7}, "on_each_pair's_order": {"agree": 0, "disagree": 0, "too_close_to_tell": 21}}, "r²SCAN+rVV10 against rev-vdW-DF2": {"on_each_member's_sign": {"agree": 0, "disagree": 0, "too_close_to_tell": 7}, "on_each_pair's_order": {"agree": 0, "disagree": 0, "too_close_to_tell": 21}, "mean_difference": 0.0, "mean_absolute_difference_as_percent_of_the_mean_size": null, "mean_absolute_difference_in_changes_between_members_as_percent_of_their_mean_size": null}, "optB88-vdW against rev-vdW-DF2": {"on_each_member's_sign": {"agree": 0, "disagree": 0, "too_close_to_tell": 7}, "on_each_pair's_order": {"agree": 0, "disagree": 0, "too_close_to_tell": 21}, "mean_difference": 0.0, "mean_absolute_difference_as_percent_of_the_mean_size": null, "mean_absolute_difference_in_changes_between_members_as_percent_of_their_mean_size": null}, "RPBE against rev-vdW-DF2": {"on_each_member's_sign": {"agree": 0, "disagree": 0, "too_close_to_tell": 7}, "on_each_pair's_order": {"agree": 0, "disagree": 0, "too_close_to_tell": 21}, "mean_difference": 0.0, "mean_absolute_difference_as_percent_of_the_mean_size": null, "mean_absolute_difference_in_changes_between_members_as_percent_of_their_mean_size": null}}}]}